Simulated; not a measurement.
{"material": "Pm-3m ErMg(110) on P-4m2 CdZnTe₂(100) [zincblende (110)]", "family": "metals on semiconductors and insulators", "design": {"substrate": "CdZnTe2", "film": "ErMg", "fit": 1}, "method": "One abrupt interface between two stoichiometric slabs in vacuum, at 0 K, with the film strained to the substrate. Indices are on the axes of each space group's standard setting. Each crystal was relaxed beforehand in r²SCAN+rVV10 in VASP. The learned potential PET-MAD ranked its faces and endings, and with D3 chose the arrangement, and but for magnetic metals and some other magnets set the film's thinning and inner displacements and each slab's far face, which DFT holds as they are. r²SCAN+rVV10 in our DFT code (PAW, 480 eV, dipole correction) relaxed up to 6 Å on each side of the interface, and the same atoms of each slab alone, for up to three pairs of endings. The values are those of the pair with the highest work of separation less the cost of its two cuts, which is the potential's less what the bare slabs gain in DFT. Band edges are those of the unstrained bulk crystals in HSE06, plus any spin–orbit shift from r²SCAN in VASP, lined up by the atoms' potentials in each slab's middle, and followed to the interface along any field there.", "check_against_measurements": {"summary": "The barriers were compared with published measurements on 249 pairs, whatever face was measured and with a pair's two barriers related by its measured gap, and were 0.45 eV off for electrons and 0.53 for holes (root mean square), with the largest misses on wide gaps. Their differences between two substrates under one metal beat predicting none, though for electrons only narrowly without the gaps of over 5 eV, but those between two metals on one substrate didn't: they were 0.44 eV off against 0.38, though 70% of those measured at 0.2 eV or more had the right sign. The works were compared with those of 62 pairs, mostly from liquid drops on ceramics or glass and then raised by 28% (the median by which the solid metals' calculated surface energies exceed their liquids' measured surface tensions), and were 0.76 J/m² too high on average, most of all on nitrides, SiC and diamond, and their differences were worse than predicting none (1.04 against 0.54 J/m²). The dipole is unchecked. Where two metals' barriers were calculated to differ by 0.65 eV or more, the measured difference was typically a third of that, so a ranking of metals is the calculation's, and may not hold in real contacts. The 25 electron barriers that were calculated at 0.6 eV or less, with 1.5 eV or more for holes, were 0.5 eV too low on average. About a fifth of the library was added after this comparison: most of its magnets, ordered alloys and semimetals, every crystal of over 24 atoms, and those with Pr, Nd or a noble gas. Eleven electron barriers with those metals, seven of them Cr's, were then 0.77 eV off, or 0.43 without Cr on BN, which was 2.2 eV too low. Three more were stopped unfinished.", "properties": {"electron barrier": {"bar": "missed, with an error in a change of substrate of 0.63 eV, against a bar of 0.40 and 1.31 for predicting no change", "least_change_taken_as_resolved": "0.65 eV"}, "hole barrier": {"bar": "missed, with an error in a change of substrate of 0.80 eV, against a bar of 0.40 and 1.71 for predicting no change", "least_change_taken_as_resolved": "0.8 eV"}}, "failed": {"a barrier's change between two metals on one substrate": "an error of 0.44 eV, against a bar of 0.40 and 0.38 for predicting no change", "work of separation": "an error in a change of 1.04 J/m², against a bar of 0.45 and 0.54 for predicting no change"}}, "known_limit": "Against measurements of liquid metals on crystals with a gap, this method's works of separation did worse than predicting no change. They are those of ideal, clean faces, and can be many times the measured ones, above all on diamond, SiC and nitrides. Where our DFT code holds a lanthanide's 4f shell in the core, it uses pslibrary's PAW files with an added f projector. That projector was set by agreement with VASP, so a repeat in VASP isn't wholly independent.", "warnings": ["Under this face, CdZnTe₂'s ordered cell has planes with unlike shares of Cd and Zn, where a random alloy's are alike. So its bare levels and the values belong to this ordering and ending, and needn't be the alloy's.", "The 4f electrons of Er are held in the core, as for a trivalent atom, by pslibrary's PAW files with an added f projector that was set by agreement with VASP.", "CdZnTe₂ is a small ordered cell, which stands for a crystal whose mixed atoms are usually disordered. Its gap and band edges may differ from a random one's by a few tenths of an eV.", "Nothing tests how far the two crystals would react in time, or whether this interface could be grown. Other faces, endings or oxygen contents can give very different values."], "substrate": {"formula": "CdZnTe2", "space_group": "P-4m2", "lattice_lengths_A": [4.431, 4.431, 6.381], "face": "(100)", "cells_in_the_ending": 1, "outer_planes_before_relaxing": "CdTe, ZnTe at 2.2 Å", "on_the_relaxed_bare_face": "each element's outermost atom lies at a depth of 0.0 Å for Te, 0.7 Å for Cd and 2.3 Å for Zn", "hse06_gap_eV": 1.53, "r2scan_rvv10_gap_without_spin_orbit_coupling_eV": 1.36, "spin_orbit_coupling_included": true, "bare_ionisation_energy_eV": 5.32, "bare_electron_affinity_eV": 3.79}, "film": {"formula": "ErMg", "space_group": "Pm-3m", "lattice_lengths_A": [3.749, 3.749, 3.749], "face": "(110)", "cells_in_the_ending": 1, "outer_planes_before_relaxing": "ErMg, ErMg at 2.7 Å", "on_the_relaxed_bare_face": "each element's outermost atom lies at a depth of 0.0 Å for Mg and 0.4 Å for Er", "note": "The lattice lengths are the unstrained crystal's, and the bare levels the strained film's.", "bare_work_function_eV": 3.86}, "fit": "3 cells of ErMg(110) on 2 of CdZnTe₂(100), with [1-11] along [001], in 56.5 Å² and 70 atoms; the film is strained by −1.7% and −3.5% in the plane and +1.3% along its normal", "values": {"electron_barrier_eV": 0.34, "hole_barrier_eV": 1.19, "work_of_separation_J_per_m2": 1.52, "shortest_distance_across_A": 2.74, "interface_dipole_eV": -0.26}, "standard_errors": {"work_of_separation_J_per_m2": 0.02, "electron_barrier_eV": 0.01, "hole_barrier_eV": 0.01, "interface_dipole_eV": 0.04, "shortest_distance_across_A": 0.03}, "definitions": {"electron_barrier_eV": "The substrate's conduction edge less the Fermi level.", "hole_barrier_eV": "The Fermi level less the substrate's valence edge.", "work_of_separation_J_per_m2": "The energy to part the interface into two relaxed slabs, with the film still strained.", "shortest_distance_across_A": "The shortest distance between an atom of the substrate and one of the film.", "interface_dipole_eV": "How far joining raises the film's levels against the substrate's, from where a common vacuum level puts them.", "standard_errors": "Rough allowances for tied endings, a field in a slab, charge in r²SCAN's bands or a semimetal's gap on the k-mesh. They aren't statistical, and leave out the method's own error."}, "search": ["the learned potential PET-MAD, with D3's dispersion, relaxed 32 placings of 2 pairs of endings, and has a work of separation of 1.53 J/m² for this one", "CdZnTe₂ ends, before relaxing and in one cell of its face, in CdTe, ZnTe at 2.2 Å", "ErMg ends, before relaxing and in one cell of its face, in ErMg, ErMg at 2.7 Å", "CdZnTe₂'s indices are on its ordered cell's axes, and its (100) is the (110) face of its parent zincblende", "the potential has no spin, and was given Y in place of Er"], "other_endings": ["in the same DFT with CdZnTe₂ ending in ZnTe, CdTe at 2.2 Å, which ranks 0.04 J/m² behind: electron barrier 0.31 eV, hole barrier 1.22 eV, dipole −0.34 eV and work of separation 1.48 J/m², with a bare ionisation energy of 5.42 eV for CdZnTe₂ and Mg–Zn nearest across (its joined cell's furthest atom, of Zn, moved 0.53 Å)", "another pair of endings ties with the first, in this ranking or in the potential's alone, so its values could have come first"], "bonding": "shortest distance across 2.74 Å (Mg–Cd, the film's atom first); contacts within 1.17 times their covalent radii and 0.7 Å of both atoms' shortest: Mg–Cd 3.5 per nm² at 2.74–2.87 Å, Mg–Te 3.5 per nm² at 2.90–3.07 Å, Er–Cd 5.3 per nm² at 3.08–3.21 Å, Er–Te 7.1 per nm² at 3.09–3.33 Å", "structure": {"cell_A": [[0.0, 6.381, 0.0], [-8.861, 0.0, 0.0], [0.0, 0.0, 48.0]], "symbols": "Zn Te Cd Te Zn Te Cd Te Zn Te Cd Te Zn Te Cd Te Zn Te Cd Te Zn Te Cd Te Zn Te Cd Te Zn Te Cd Te Zn Te Cd Te Zn Te Cd Te Er Mg Er Mg Er Mg Er Mg Er Mg Er Mg Er Mg Er Mg Er Mg Er Mg Er Mg Er Mg Er Mg Er Mg Er Mg", "substrate_atoms": 40, "positions_from_the_learned_potential_A": [[-2.22, 2.78, 7.94], [-4.43, 1.64, 7.15], [-4.43, 0.09, 9.49], [-2.22, 4.72, 9.66], [-2.22, 3.19, 11.82], [-4.43, 1.73, 11.82], [-4.43, 0.0, 14.03], [-2.22, 4.65, 14.03], [-2.22, 3.19, 16.25], [-4.43, 1.73, 16.25], [-4.43, 0.0, 18.46], [-2.22, 4.65, 18.46], [-2.22, 3.19, 20.68], [-4.43, 1.73, 20.68], [-4.45, 6.37, 22.86], [-2.21, 4.69, 22.87], [-2.21, 3.14, 24.98], [-4.43, 1.73, 25.08], [-4.37, 0.65, 27.65], [-2.19, 4.43, 27.33], [-6.65, 2.78, 7.94], [-0.0, 1.64, 7.15], [-8.86, 0.09, 9.49], [-6.65, 4.72, 9.66], [-6.65, 3.19, 11.82], [0.0, 1.73, 11.82], [0.0, 0.0, 14.03], [-6.65, 4.65, 14.03], [-6.65, 3.19, 16.25], [0.0, 1.73, 16.25], [0.0, 0.0, 18.46], [-6.65, 4.65, 18.46], [-6.65, 3.19, 20.68], [0.0, 1.73, 20.68], [-8.83, 6.37, 22.85], [-6.65, 4.64, 22.92], [-6.64, 3.2, 25.13], [-8.84, 1.71, 25.07], [-0.22, 0.33, 27.52], [-6.59, 4.57, 27.5], [-4.11, 4.58, 40.66], [-4.11, 1.39, 40.85], [-2.63, 0.33, 38.11], [-5.58, 5.65, 37.99], [-4.1, 4.58, 35.33], [-4.1, 1.39, 35.33], [-2.61, 0.27, 32.74], [-5.54, 5.65, 32.47], [-4.18, 4.52, 29.62], [-4.03, 1.33, 30.27], [-7.06, 0.33, 40.66], [-7.06, 3.52, 40.85], [-5.59, 2.45, 38.11], [-8.54, 1.39, 37.99], [-7.06, 0.33, 35.33], [-7.06, 3.52, 35.33], [-5.61, 2.47, 32.71], [-8.59, 1.44, 32.44], [-6.98, 0.3, 29.8], [-7.06, 3.48, 30.13], [-1.16, 2.46, 40.66], [-1.16, 5.65, 40.85], [-8.54, 4.58, 38.11], [-2.63, 3.52, 37.99], [-1.15, 2.46, 35.33], [-1.15, 5.65, 35.33], [-8.54, 4.63, 32.64], [-2.62, 3.46, 32.42], [-1.14, 2.57, 29.59], [-1.2, 5.79, 30.06]], "relaxed_positions_A": [[-2.22, 2.78, 7.94], [-4.43, 1.64, 7.15], [-4.43, 0.09, 9.49], [-2.22, 4.72, 9.66], [-2.22, 3.19, 11.82], [-4.43, 1.73, 11.82], [-4.43, 0.0, 14.03], [-2.22, 4.65, 14.03], [-2.22, 3.19, 16.25], [-4.43, 1.73, 16.25], [-4.43, 0.0, 18.46], [-2.22, 4.65, 18.46], [-2.22, 3.19, 20.68], [-4.43, 1.73, 20.68], [-4.44, 6.37, 22.89], [-2.21, 4.67, 22.88], [-2.2, 3.15, 25.04], [-4.43, 1.72, 25.1], [-4.36, 0.54, 27.62], [-2.16, 4.38, 27.43], [-6.65, 2.78, 7.94], [-0.0, 1.64, 7.15], [-8.86, 0.09, 9.49], [-6.65, 4.72, 9.66], [-6.65, 3.19, 11.82], [0.0, 1.73, 11.82], [0.0, 0.0, 14.03], [-6.65, 4.65, 14.03], [-6.65, 3.19, 16.25], [0.0, 1.73, 16.25], [0.0, 0.0, 18.46], [-6.65, 4.65, 18.46], [-6.65, 3.19, 20.68], [0.0, 1.73, 20.68], [-8.84, 6.36, 22.87], [-6.64, 4.64, 22.91], [-6.63, 3.21, 25.15], [-8.83, 1.72, 25.06], [-0.17, 0.42, 27.54], [-6.54, 4.71, 27.42], [-4.13, 4.57, 40.53], [-4.13, 1.38, 40.73], [-2.65, 0.31, 37.99], [-5.6, 5.63, 37.87], [-4.13, 4.57, 35.21], [-4.13, 1.38, 35.21], [-2.62, 0.26, 32.66], [-5.57, 5.65, 32.51], [-4.17, 4.61, 29.76], [-4.11, 1.4, 30.21], [-7.08, 0.32, 40.53], [-7.08, 3.51, 40.73], [-5.61, 2.44, 37.99], [-8.56, 1.38, 37.87], [-7.08, 0.31, 35.21], [-7.08, 3.5, 35.21], [-5.64, 2.47, 32.63], [-8.58, 1.38, 32.48], [-7.01, 0.23, 29.86], [-7.04, 3.4, 29.96], [-1.18, 2.44, 40.53], [-1.18, 5.63, 40.73], [-8.56, 4.57, 37.99], [-2.65, 3.51, 37.87], [-1.17, 2.44, 35.21], [-1.17, 5.63, 35.21], [-8.55, 4.58, 32.54], [-2.67, 3.47, 32.46], [-1.18, 2.53, 29.75], [-1.2, 5.75, 30.01]], "largest_force_eV_per_A": 0.042}, "run_times": ["structure search with the learned potential PET-MAD and D3 (70 atoms): 98 s on 16 vCPUs (AMD EPYC).", "r²SCAN+rVV10 potentials and edges of a bulk crystal in our DFT code (4 atoms): 5 s on 16 vCPUs (AMD EPYC).", "HSE06 band edges of a bulk crystal in our DFT code (4 atoms): 8 s on 16 vCPUs (AMD EPYC).", "r²SCAN+rVV10 relaxation of a slab in our DFT code, 5 runs (30 to 70 atoms): 27 to 379 s each on 16 vCPUs (AMD EPYC, Intel Xeon).", "r²SCAN+rVV10 single point of a slab in our DFT code, 5 runs (30 to 70 atoms): 38 to 499 s each on 16 vCPUs (AMD EPYC, Intel Xeon)."]}